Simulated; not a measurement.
{"material": "amorphous Si₅₀Ta₄₄Ti₆ oxynitride with 10% N", "family": "silicate, aluminate and oxynitride glasses", "design": {"Al": 0, "Mg": 0, "Sr": 0, "La": 0, "Y": 0, "Sc": 0, "Ta": 44, "Ti": 6, "nitrogen": 10}, "nominal_atomic_percent": {"Si": 16.05, "Ta": 14.13, "Ti": 1.93, "O": 61.1, "N": 6.79}, "method": "One small cell of this glass, which a learned potential quenched from the melt. r²SCAN in the DFT code relaxed the atoms without spin, in a cell whose volume the potential had set, and HSE06 was run on the result. A gap lies between a cell's highest filled and lowest empty levels at Γ, so tail and defect states count. The formation energy is from the elements' crystals and O₂ and N₂ molecules, with no correction. The quench is many orders of magnitude faster than any real melt's, and the glass has no hydrogen or pores, so a deposited film may be denser or lighter. This composition may crystallise, unmix or lose nitrogen when it is really melted.", "check_against_measurements": "None of these values has been checked against measurements.", "atoms_in_the_cell": {"N": 5, "O": 48, "Si": 12, "Ta": 11, "Ti": 2}, "shows_crystalline_order": false, "formation_energy_ev_per_atom": -2.712, "r2scan_gap_ev": 3.411, "hse06_gap_ev": 4.481, "relaxation": {"converged": true, "steps": 9, "energy_change_ev": -0.22, "largest_force_left_ev_per_angstrom": 0.019}, "structure_from_the_learned_potential": {"cubic_cell_side_angstrom": 10.633, "positions_angstrom": {"N": [[6.474, 9.246, 4.752], [1.269, 9.38, 3.397], [5.042, 4.867, 9.337], [1.688, 9.064, 7.607], [7.163, 8.681, 2.006]], "O": [[4.012, 9.727, 3.635], [1.357, 8.584, 10.451], [7.843, 0.5, 6.285], [2.911, 8.077, 5.418], [9.933, 2.043, 7.105], [2.481, 3.273, 1.174], [10.497, 4.247, 1.738], [10.219, 9.912, 8.741], [6.553, 7.77, 9.802], [0.726, 3.901, 8.135], [0.03, 8.166, 5.444], [4.26, 5.444, 1.577], [6.271, 1.737, 9.368], [3.505, 10.421, 9.417], [6.135, 6.467, 6.66], [10.439, 10.608, 5.72], [8.055, 7.074, 4.085], [8.405, 5.694, 1.895], [8.424, 8.688, 6.722], [8.586, 1.733, 1.946], [2.239, 5.5, 9.995], [10.613, 7.153, 1.728], [6.599, 3.744, 7.012], [1.454, 0.209, 0.882], [3.053, 2.001, 3.71], [4.079, 0.919, 1.406], [1.34, 1.355, 8.663], [4.36, 4.1, 5.274], [4.757, 7.965, 0.998], [9.23, 9.844, 3.65], [10.124, 5.651, 10.261], [1.823, 2.355, 6.214], [9.516, 9.833, 1.068], [1.909, 6.376, 7.36], [10.152, 6.967, 8.087], [4.914, 0.947, 5.232], [4.042, 2.632, 10.012], [6.895, 4.78, 4.151], [9.136, 2.014, 4.589], [4.007, 7.725, 7.906], [9.407, 4.562, 4.017], [6.154, 10.153, 0.162], [0.617, 1.871, 2.894], [6.098, 9.325, 7.445], [5.515, 7.027, 3.365], [6.383, 0.521, 3.004], [2.985, 7.426, 2.85], [4.174, 2.431, 7.374]], "Si": [[2.652, 7.796, 7.016], [7.184, 9.627, 6.283], [6.215, 8.56, 0.561], [9.941, 5.709, 1.239], [6.817, 8.01, 3.568], [0.835, 2.383, 7.52], [5.39, 10.471, 4.131], [8.208, 5.54, 3.536], [9.283, 1.166, 5.934], [2.79, 8.665, 3.902], [4.383, 6.94, 2.195], [10.598, 9.474, 4.506]], "Ta": [[9.727, 2.899, 2.959], [4.789, 0.789, 10.302], [2.336, 1.635, 1.96], [3.676, 4.495, 0.03], [5.477, 3.208, 8.466], [1.531, 10.124, 9.188], [0.512, 9.013, 1.44], [10.24, 8.64, 7.307], [0.775, 5.639, 8.776], [3.624, 2.381, 5.494], [8.09, 10.475, 2.296]], "Ti": [[5.782, 7.638, 8.077], [5.99, 4.9, 5.725]]}}, "structure_relaxed_by_dft": {"cubic_cell_side_angstrom": 10.633, "positions_angstrom": {"N": [[6.485, 9.223, 4.748], [1.277, 9.361, 3.417], [5.05, 4.868, 9.391], [1.669, 9.083, 7.619], [7.163, 8.685, 2.001]], "O": [[4.031, 9.731, 3.634], [1.335, 8.6, 10.44], [7.836, 0.489, 6.286], [2.946, 8.102, 5.445], [9.905, 2.083, 7.045], [2.477, 3.196, 1.187], [10.427, 4.196, 1.665], [10.222, 9.943, 8.744], [6.548, 7.768, 9.791], [0.678, 3.932, 8.068], [0.05, 8.17, 5.469], [4.229, 5.437, 1.579], [6.298, 1.791, 9.415], [3.489, 10.468, 9.427], [6.085, 6.482, 6.664], [10.419, 10.619, 5.716], [8.063, 7.055, 4.083], [8.391, 5.685, 1.884], [8.413, 8.661, 6.731], [8.617, 1.674, 1.871], [2.24, 5.452, 9.969], [10.613, 7.12, 1.705], [6.575, 3.79, 6.987], [1.47, 0.193, 0.931], [3.085, 1.948, 3.746], [4.093, 0.956, 1.378], [1.327, 1.391, 8.615], [4.357, 4.089, 5.267], [4.762, 7.967, 1.005], [9.214, 9.807, 3.688], [10.145, 5.641, 10.239], [1.828, 2.398, 6.195], [9.548, 9.775, 1.102], [1.934, 6.405, 7.392], [10.167, 7.004, 8.12], [4.942, 0.927, 5.281], [4.031, 2.627, 9.98], [6.902, 4.769, 4.143], [9.058, 1.984, 4.524], [4.005, 7.768, 7.962], [9.419, 4.543, 3.98], [6.153, 10.154, 0.168], [0.627, 1.922, 2.952], [6.083, 9.353, 7.43], [5.522, 7.014, 3.347], [6.41, 0.524, 3.047], [2.989, 7.436, 2.856], [4.198, 2.437, 7.392]], "Si": [[2.667, 7.828, 7.04], [7.193, 9.615, 6.279], [6.216, 8.559, 0.547], [9.919, 5.689, 1.215], [6.828, 7.989, 3.566], [0.805, 2.402, 7.472], [5.405, 10.474, 4.156], [8.222, 5.522, 3.531], [9.253, 1.177, 5.885], [2.808, 8.668, 3.919], [4.381, 6.931, 2.186], [10.613, 9.469, 4.531]], "Ta": [[9.715, 2.875, 2.906], [4.796, 0.798, 10.3], [2.35, 1.599, 2.011], [3.689, 4.473, 0.017], [5.498, 3.22, 8.489], [1.492, 10.168, 9.185], [0.539, 8.983, 1.452], [10.22, 8.653, 7.331], [0.779, 5.637, 8.768], [3.646, 2.379, 5.523], [8.103, 10.469, 2.33]], "Ti": [[5.776, 7.666, 8.068], [5.989, 4.922, 5.707]]}}, "run_times": ["a learned potential's quench at 7 K/ps in LAMMPS, 4 melts to a run, 4 runs (399 to 402 atoms): 2,807 to 2,983 s each on 4 vCPUs (AMD EPYC).", "a learned potential's quench of 6 small cells in LAMMPS (78 atoms): 239 s on 4 vCPUs (AMD EPYC).", "r²SCAN relaxation, 6 runs (78 to 81 atoms): 28 to 103 s each on 16 vCPUs (AMD EPYC, Intel Xeon).", "r²SCAN single point, 6 runs (78 to 81 atoms): 6 to 8 s each on 16 vCPUs (AMD EPYC, Intel Xeon).", "HSE06 single point, 6 runs (78 to 81 atoms): 15 to 23 s each on 16 vCPUs (AMD EPYC, Intel Xeon)."]}